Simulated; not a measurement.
{"material": "Fm-3m CeO₂(111) on P-3m1 Nd₂O₂Se(0001)", "family": "junctions of semiconductors and insulators", "design": {"substrate": "Nd2O2Se", "film": "CeO2", "fit": 1}, "method": "One abrupt interface between two stoichiometric slabs in vacuum, at 0 K, with the film strained to the substrate. Indices are on the axes of each space group's standard setting. Each crystal was relaxed beforehand in r²SCAN+rVV10 in VASP. The learned potential PET-MAD ranked its faces and endings, and with D3 chose the arrangement, and but for magnetic metals and some other magnets set the film's thinning and inner displacements and each slab's far face, which DFT holds as they are. r²SCAN+rVV10 in our DFT code (PAW, 480 eV, dipole correction) relaxed up to 6 Å on each side of the interface, and the same atoms of each slab alone, for up to three pairs of endings. The values are those of the pair with the highest work of separation less the cost of its two cuts, which is the potential's less what the bare slabs gain in DFT. Band edges are those of the unstrained bulk crystals in HSE06, plus any spin–orbit shift from r²SCAN in VASP, lined up by the atoms' potentials in each slab's middle, and followed to the interface along any field there.", "check_against_measurements": {"summary": "The valence offsets were compared with published measurements on 103 pairs, whatever face was measured, and the conduction offsets on 40, many of them derived from measured gaps. They were 0.91 and 0.93 eV off (root mean square). Half of the valence offsets were within 0.38 eV, but 19 missed by over 1 eV, and the worst by 3.9 eV. Sorted afterwards, those with a face that is said to be made neutral by a partly filled plane, or with a warning of a field, did no better than predicting no change, and those with a gap of over 6 eV were about 1.2 eV off. The work and the dipole are unchecked. About a fifth of the library was added after this comparison: most of its magnets, ordered alloys and semimetals, every crystal of over 24 atoms, and those with Pr, Nd or a noble gas.", "properties": {"valence offset": {"bar": "missed, with a mean error in a change of 0.92 eV, against a bar of 0.35 and 1.76 for predicting no change", "least_change_taken_as_resolved": "0.95 eV"}, "conduction offset": {"bar": "missed, with a mean error in a change of 0.70 eV, against a bar of 0.35 and 1.42 for predicting no change", "least_change_taken_as_resolved": "0.95 eV"}}}, "warnings": ["The 4f electrons of Nd are held in the core, as for a trivalent atom, by pslibrary's PAW files with an added f projector that was set by agreement with VASP.", "In real Nd₂O₂Se, 4f levels can lie inside this gap, which may then be narrower, and neither code has them.", "Nothing tests how far the two crystals would react in time, or whether this interface could be grown. Other faces, endings or oxygen contents can give very different values."], "substrate": {"formula": "Nd2O2Se", "space_group": "P-3m1", "lattice_lengths_A": [3.991, 3.991, 7.023], "face": "(0001)", "cells_in_the_ending": 1, "outer_planes_before_relaxing": "O, Nd at 0.6 Å, Se at 2.6 Å", "on_the_relaxed_bare_face": "each element's outermost atom lies at a depth of 0.0 Å for O, 0.6 Å for Nd and 2.6 Å for Se", "hse06_gap_eV": 2.98, "r2scan_rvv10_gap_without_spin_orbit_coupling_eV": 2.46, "spin_orbit_coupling_included": true, "bare_ionisation_energy_eV": 4.86, "bare_electron_affinity_eV": 1.88}, "film": {"formula": "CeO2", "space_group": "Fm-3m", "lattice_lengths_A": [5.422, 5.422, 5.422], "face": "(111)", "cells_in_the_ending": 1, "outer_planes_before_relaxing": "O, Ce at 0.8 Å, O at 1.6 Å", "on_the_relaxed_bare_face": "each element's outermost atom lies at a depth of 0.0 Å for O and 0.7 Å for Ce", "note": "The lattice lengths are the unstrained crystal's, and the bare levels the strained film's.", "hse06_gap_eV": 3.48, "r2scan_rvv10_gap_without_spin_orbit_coupling_eV": 2.23, "spin_orbit_coupling_included": true, "bare_ionisation_energy_eV": 6.91, "bare_electron_affinity_eV": 3.44}, "fit": "1 cell of CeO₂(111) on 1 of Nd₂O₂Se(0001), with [1-10] along [11-20], in 13.8 Å² and 33 atoms; the film is strained by +4.1% and +4.1% in the plane and −4.1% along its normal", "values": {"valence_offset_eV": -1.49, "conduction_offset_eV": -0.99, "work_of_separation_J_per_m2": 2.45, "shortest_distance_across_A": 2.31, "interface_dipole_eV": 0.57, "alignment": "staggered (type II), with the lower conduction edge in CeO₂ and the higher valence edge in Nd₂O₂Se"}, "standard_errors": {}, "definitions": {"valence_offset_eV": "The film's valence edge less the substrate's.", "conduction_offset_eV": "The film's conduction edge less the substrate's.", "work_of_separation_J_per_m2": "The energy to part the interface into two relaxed slabs, with the film still strained.", "shortest_distance_across_A": "The shortest distance between an atom of the substrate and one of the film.", "interface_dipole_eV": "How far joining raises the film's levels against the substrate's, from where a common vacuum level puts them."}, "search": ["the learned potential PET-MAD, with D3's dispersion, relaxed 32 placings, and has a work of separation of 2.28 J/m² for this one", "Nd₂O₂Se ends, before relaxing and in one cell of its face, in O, Nd at 0.6 Å, Se at 2.6 Å", "CeO₂ ends, before relaxing and in one cell of its face, in O, Ce at 0.8 Å, O at 1.6 Å", "the potential has no spin, and was given La in place of Nd"], "other_endings": [], "bonding": "shortest distance across 2.31 Å (O–Nd, the film's atom first); contacts within 1.17 times their covalent radii and 0.7 Å of both atoms' shortest: O–Nd 7.3 per nm² at 2.31 Å, Ce–O 7.3 per nm² at 2.37 Å", "structure": {"cell_A": [[3.991, 0.0, 0.0], [-1.995, 3.456, 0.0], [0.0, 0.0, 51.2]], "symbols": "O Nd Se Nd O O Nd Se Nd O O Nd Se Nd O O Ce O O Ce O O Ce O O Ce O O Ce O O Ce O", "substrate_atoms": 15, "positions_from_the_learned_potential_A": [[-0.0, 2.3, 6.78], [1.99, 1.15, 7.35], [-0.0, 0.0, 9.46], [0.0, 2.3, 11.56], [2.0, 1.15, 12.17], [0.0, 2.3, 13.93], [2.0, 1.15, 14.54], [0.0, 0.0, 16.56], [0.0, 2.3, 18.59], [2.0, 1.15, 19.19], [0.0, 2.3, 20.95], [1.99, 1.15, 21.64], [3.99, 0.0, 23.69], [-0.0, 2.3, 25.82], [2.0, 1.15, 26.45], [2.0, 1.15, 44.42], [0.0, 2.3, 43.78], [0.0, 0.0, 43.02], [0.0, 2.3, 41.56], [3.99, 0.0, 40.82], [2.0, 1.15, 40.08], [0.0, 0.0, 38.56], [2.0, 1.15, 37.82], [0.0, 2.3, 37.09], [2.0, 1.15, 35.56], [0.0, 2.3, 34.82], [0.0, 0.0, 34.09], [0.0, 2.3, 32.57], [0.0, 0.0, 31.84], [2.0, 1.15, 31.1], [0.0, 0.0, 29.57], [1.99, 1.15, 28.85], [0.0, 2.3, 28.13]], "relaxed_positions_A": [[-0.0, 2.3, 6.78], [1.99, 1.15, 7.35], [-0.0, 0.0, 9.46], [0.0, 2.3, 11.56], [2.0, 1.15, 12.17], [0.0, 2.3, 13.93], [2.0, 1.15, 14.54], [0.0, 0.0, 16.56], [0.0, 2.3, 18.59], [2.0, 1.15, 19.19], [0.0, 2.3, 20.95], [2.0, 1.15, 21.56], [3.99, -0.0, 23.58], [0.0, 2.3, 25.61], [2.0, 1.15, 26.24], [2.0, 1.15, 44.19], [0.0, 2.3, 43.55], [0.0, 0.0, 42.79], [0.0, 2.3, 41.33], [3.99, 0.0, 40.59], [2.0, 1.15, 39.86], [0.0, -0.0, 38.33], [2.0, 1.15, 37.6], [0.0, 2.3, 36.86], [2.0, 1.15, 35.33], [0.0, 2.3, 34.59], [0.0, -0.0, 33.86], [0.0, 2.3, 32.33], [0.0, -0.0, 31.6], [2.0, 1.15, 30.86], [0.0, -0.0, 29.34], [2.0, 1.15, 28.6], [0.0, 2.3, 27.91]], "largest_force_eV_per_A": 0.016}, "run_times": ["structure search with the learned potential PET-MAD and D3 (33 atoms): 78 s on 16 vCPUs (AMD EPYC).", "r²SCAN+rVV10 potentials and edges of a bulk crystal in our DFT code (5 atoms): 5 s on 16 vCPUs (AMD EPYC).", "HSE06 band edges of a bulk crystal in our DFT code, 2 runs (3 to 5 atoms): 28 to 74 s each on 16 vCPUs (AMD EPYC).", "r²SCAN+rVV10 potentials and edges of a bulk crystal in our DFT code (3 atoms): 14 s on 16 vCPUs (AMD EPYC).", "r²SCAN+rVV10 relaxation of a slab in our DFT code, 2 runs (18 to 33 atoms): 142 to 1,160 s each on 16 vCPUs (AMD EPYC).", "r²SCAN+rVV10 single point of a slab in our DFT code, 2 runs (18 to 33 atoms): 41 to 131 s each on 16 vCPUs (AMD EPYC).", "r²SCAN+rVV10 relaxation of a slab in our DFT code (15 atoms): 27 s on 16 vCPUs (AMD EPYC).", "r²SCAN+rVV10 single point of a slab in our DFT code (15 atoms): 16 s on 16 vCPUs (AMD EPYC)."]}